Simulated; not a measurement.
{"property": "local vibrational modes of a defect", "host": "hexagonal La₂O₃", "formula": "La2O3", "defect": "Si on a site of La paired with Y on a site of La", "symbol": "Si_La–Y_La", "charge": "+1", "space_group_of_the_host": "P-3m1", "series": ["Local modes of Si on a site of La paired with another defect, in hexagonal La₂O₃", "Local modes of Si_La–Y_La in hexagonal La₂O₃, by charge", "Local modes of Si_La–Y_La(+1) across hosts"], "method": "Every value is calculated by DFT, and not measured, in the plane-wave PAW program VASP 6.6.1, and is in the meta-GGA r²SCAN unless it's under another method's name. The cell has 70 sites, on the lattice of r²SCAN in our DFT code, with one mean-value k-point, a cutoff of 500 eV and the PAW files La_GW, O_GW_new, Si and Y_sv. Its charge has a uniform background, and its forces no correction for that. Each run began with a rough one in PBEsol, from neutral atoms, whose mismatch in charge can set off a BRMIX warning there. The form and spin that it starts from were the lowest at this charge in HSE06, in a search of many sites, shapes and spins in our DFT code, on an earlier build, in which this charge is stable for some Fermi levels. That leaves out states whose carrier spreads into the host's bands. Such a search misses a lower form in about 4% of cases. r²SCAN relaxed that start, and moved the light atom (Si#1) by ±0.02 Å along three axes. The other force constants began as the perfect supercell's in r²SCAN, with guessed springs for new bonds. Those that a local mode needs were then calculated, by further moves along it, until at least 95% of it lay along calculated moves. That analysis is by our own code. To compare methods, the screened hybrid HSE06 and the GGAs PBEsol and RPBE were each set to relax the defect in that cell, and to move it there along the highest of those modes, up to three (only the highest of a degenerate set), allowing for a small change in their shape. All keep that one lattice. Each method's own would change its values. There is no dispersion term, spin–orbit coupling, temperature or zero-point expansion of the lattice.", "lab_check": "For modes of heavier atoms, r²SCAN passed a check against 45 measured lines in semiconductors, with none in an oxide. It found no mode for one. Its harmonic values of the rest were 2.0% off on average and 9% at worst, and its changes between defects in one host were 8% off, with the right sign in 269 of the 270 that were over 3%. HSE06 was about 2% off, and PBEsol and RPBE 3 to 4% too low. Over both H and heavier atoms, 45 isotope shifts were 4.6% off. Most of the measured lines were read in abstracts, reviews and tables, and no mode in a gap of the host's bands was among them.", "known_error": "In 95 defects in oxides, nitrides and other crystals with wide gaps, a cell of about twice this size changed local modes by 0.5% on average and 2.6% at most, but for one that relaxed otherwise. A 2×2×2 k-mesh changed those of about 120 defects by 0.2% on average and 3% at most. Harder PAW files at 950 eV changed 115 defects' modes by 0.5% on average and 7% at most. Moving every atom changed three defects' by at most 0.2%. A mode near a band's edge can count as local in one cell and not in another, and one can be missed if it's weakly localised, above all in a gap, or if it lies mostly on a displaced neighbour. Under 1,000 cm⁻¹ HSE06's values, which come from its forces, are now and then rough. ", "definitions": "A local mode here lies outside the perfect crystal's phonon bands (over 1% above their top, or in a gap and 2.5% clear of them), and has at least 30% of its kinetic energy on the light atoms and their neighbours. The defect's other atoms may have modes of their own, which are given apart, and only where they were calculated and lie over 2% above the bands. The point group is that of the atoms within about 3 Å of the defect, to 0.05 Å. Modes that it makes degenerate are given as one, at their mean, since the cell's shape and its k-points can split them, and can lower the point group too. Wavenumbers are harmonic unless they're called anharmonic, and are for each element's commonest isotope. Whether a mode shows in infrared absorption or Raman scattering isn't calculated. A light atom's force constants and own wavenumbers are with every other atom held, along its three principal axes, and aren't lines of a spectrum. Its quartiles are those of the wavenumbers among which its kinetic energy along that axis is shared once all atoms move. Inside the host's bands these are rough, since they rest mostly on the perfect crystal's force constants, and are no sharp lines. A small v is a vacancy.", "structure_in_r²SCAN": {"shape": "One Si lies 0.80 Å from a 7-fold site of La, with 4 O at 1.64 to 1.67 Å. One Y lies on a 7-fold site of La, with 6 O at 2.22 to 2.50 Å. Those two atoms are 3.42 Å apart.", "point_group": "C1, but within 0.15 Å of Cs", "atoms_Å": {"Si#1": "0.000 0.000 0.000", "O#2": "-0.008 -1.541 0.561", "O#3": "1.389 0.857 0.273", "O#4": "-1.403 0.857 0.237", "O#5": "-0.006 -0.154 -1.665", "Y#6": "0.008 -2.253 -2.579"}, "largest_force_left_eV/Å": 0.005}, "electrons_in_r²SCAN": {"net_spin_μB": 0, "least_gap_within_one_spin_at_the_k_point_eV": 4.19, "energies_of_other_net_spins_above_it_unrelaxed_eV": {"2 μB": 4.25}}, "top_of_the_host's_phonon_bands_in_r²SCAN": "552 cm⁻¹, from the force constants of a perfect cell of 120 sites. Those lack the long-range field of the longest longitudinal optical waves, which may lie higher, or in a gap. Without that field a gap among the optical bands can also close, and a mode in it then isn't listed.", "local_modes": [{"r²SCAN_wavenumber_cm⁻¹": 875, "degeneracy": 1, "lies": "59% above the host's phonon bands", "motion": "It mainly stretches O#2–Si#1.", "shares_of_its_kinetic_energy": {"Si#1": 0.47, "O#2": 0.43, "O#3": 0.06, "O#4": 0.02}, "moves_for_a_longest_of_1": {"Si#1": "0.09 0.76 -0.21", "O#2": "-0.02 -0.93 0.37", "O#3": "-0.30 -0.23 -0.06", "O#4": "0.16 -0.16 -0.03", "O#5": "0.00 -0.02 0.07"}, "changes_of_bonds_with_those_moves": {"Si#1–O#2": 1.79, "Si#1–O#3": -0.82, "Si#1–O#4": -0.51, "Si#1–O#5": -0.21}, "direction_of_Si#1's_move": "75° from the c axis", "isotopes_in_r²SCAN": [{"change": "³⁰Si in place of ²⁸Si at Si#1", "wavenumber_cm⁻¹": 862, "shift_cm⁻¹": -13.7}, {"change": "¹⁸O in place of ¹⁶O at O#2", "wavenumber_cm⁻¹": 857, "shift_cm⁻¹": -18.0}], "by_method_cm⁻¹": {"r²SCAN": 875, "HSE06": 887, "PBEsol": 849, "RPBE": 848}, "methods'_range_as_%_of_their_mean": 4.5}, {"r²SCAN_wavenumber_cm⁻¹": 839, "degeneracy": 1, "lies": "52% above the host's phonon bands", "shares_of_its_kinetic_energy": {"Si#1": 0.47, "O#3": 0.26, "O#4": 0.24}, "moves_for_a_longest_of_1": {"Si#1": "0.99 -0.07 0.13", "O#2": "-0.07 0.15 -0.07", "O#3": "-0.83 -0.48 -0.21", "O#4": "-0.81 0.47 0.18", "O#5": "-0.03 -0.02 -0.13"}, "changes_of_bonds_with_those_moves": {"Si#1–O#2": -0.27, "Si#1–O#3": -1.79, "Si#1–O#4": 1.81, "Si#1–O#5": 0.26}, "direction_of_Si#1's_move": "83° from the c axis", "isotopes_in_r²SCAN": [{"change": "³⁰Si in place of ²⁸Si at Si#1", "wavenumber_cm⁻¹": 826, "shift_cm⁻¹": -13.1}], "by_method_cm⁻¹": {"r²SCAN": 839, "HSE06": 851, "PBEsol": 815, "RPBE": 816}, "methods'_range_as_%_of_their_mean": 4.4}, {"r²SCAN_wavenumber_cm⁻¹": 812, "degeneracy": 1, "lies": "47% above the host's phonon bands", "motion": "It mainly stretches O#5–Si#1.", "shares_of_its_kinetic_energy": {"O#5": 0.64, "Si#1": 0.18, "O#3": 0.07, "O#2": 0.07, "O#4": 0.04}, "moves_for_a_longest_of_1": {"Si#1": "-0.05 0.06 0.39", "O#2": "0.00 -0.30 0.10", "O#3": "0.27 0.17 0.05", "O#4": "-0.20 0.13 0.04", "O#5": "0.01 -0.16 -0.99"}, "changes_of_bonds_with_those_moves": {"Si#1–O#2": 0.24, "Si#1–O#3": 0.27, "Si#1–O#4": 0.12, "Si#1–O#5": 1.39}, "isotopes_in_r²SCAN": [{"change": "³⁰Si in place of ²⁸Si at Si#1", "wavenumber_cm⁻¹": 808, "shift_cm⁻¹": -4.0}, {"change": "¹⁸O in place of ¹⁶O at O#5", "no_value": "It then mixes with other modes, or no longer counts as local."}], "by_method_cm⁻¹": {"r²SCAN": 812, "HSE06": 823, "PBEsol": 788, "RPBE": 783}, "methods'_range_as_%_of_their_mean": 5.0}, {"r²SCAN_wavenumber_cm⁻¹": 779, "degeneracy": 1, "lies": "41% above the host's phonon bands", "shares_of_its_kinetic_energy": {"O#4": 0.34, "O#3": 0.24, "Si#1": 0.24, "O#2": 0.14, "O#5": 0.02}, "moves_for_a_longest_of_1": {"Si#1": "0.07 -0.24 -0.58", "O#2": "-0.02 -0.57 0.28", "O#3": "0.68 0.47 0.22", "O#4": "-0.81 0.53 0.25", "O#5": "0.00 0.07 0.26"}, "changes_of_bonds_with_those_moves": {"Si#1–O#2": 0.6, "Si#1–O#3": 1.01, "Si#1–O#4": 1.26, "Si#1–O#5": -0.87}, "direction_of_Si#1's_move": "23° from the c axis", "isotopes_in_r²SCAN": [{"change": "³⁰Si in place of ²⁸Si at Si#1", "wavenumber_cm⁻¹": 773, "shift_cm⁻¹": -7.0}]}], "light_atoms_in_r²SCAN": [{"atom": "Si#1", "neighbours_Å": {"O#2": 1.64, "O#3": 1.655, "O#4": 1.661, "O#5": 1.672}, "principal_axes": [{"axis": "-0.13 -0.95 0.29", "force_constant_eV/Å²": 44.3, "own_wavenumber_cm⁻¹": 656, "quartiles_cm⁻¹": [270, 550, 880]}, {"axis": "-0.99 0.10 -0.11", "force_constant_eV/Å²": 40.7, "own_wavenumber_cm⁻¹": 629, "quartiles_cm⁻¹": [250, 540, 840]}, {"axis": "-0.08 0.30 0.95", "force_constant_eV/Å²": 34.5, "own_wavenumber_cm⁻¹": 579, "quartiles_cm⁻¹": [270, 490, 780]}]}], "bonds_by_method_Å": {"mean from Si#1 to O#2, O#3, O#4 and O#5": {"r²SCAN": 1.657, "HSE06": 1.654, "PBEsol": 1.669, "RPBE": 1.671}}, "host_crystal": {"primitive_cell_Å": ["3.9352 0.0000 0.0000", "-1.9676 3.4080 0.0000", "0.0000 0.0000 6.1270"], "supercell_matrices": {"70 sites": [[2, -1, 0], [-1, -3, -1], [1, 3, -1]]}}, "run_times": ["r²SCAN relaxation, force constants and local modes, in VASP, in the small cell (70 atoms): 16,165 s on 16 vCPUs (Intel Xeon).", "HSE06 relaxation and displacements, in VASP, in the small cell (70 atoms): 7,253 s on 32 vCPUs (Intel Xeon).", "PBEsol relaxation and displacements, in VASP, in the small cell (70 atoms): 3,312 s on 16 vCPUs (Intel Xeon).", "RPBE relaxation and displacements, in VASP, in the small cell (70 atoms): 2,434 s on 16 vCPUs (Intel Xeon).", "r²SCAN single point at another spin, in VASP, in the small cell (70 atoms): 548 s on 16 vCPUs (AMD EPYC)."]}